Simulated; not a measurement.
{"material": "Fm-3m PbS(100) on R-3c TeO₃(10-11)", "family": "junctions of semiconductors and insulators", "design": {"substrate": "TeO3", "film": "PbS", "fit": 1}, "method": "One abrupt interface between two stoichiometric slabs in vacuum, at 0 K, with the film strained to the substrate. Indices are on the axes of each space group's standard setting. Each crystal was relaxed beforehand in r²SCAN+rVV10 in VASP. The learned potential PET-MAD ranked its faces and endings, and with D3 chose the arrangement, and but for magnetic metals and some other magnets set the film's thinning and inner displacements and each slab's far face, which DFT holds as they are. r²SCAN+rVV10 in our DFT code (PAW, 480 eV, dipole correction) relaxed up to 6 Å on each side of the interface, and the same atoms of each slab alone, for up to three pairs of endings. The values are those of the pair with the highest work of separation less the cost of its two cuts, which is the potential's less what the bare slabs gain in DFT. Band edges are those of the unstrained bulk crystals in HSE06, plus any spin–orbit shift, lined up by the atoms' potentials in each slab's middle, and followed to the interface along any field there. The spin–orbit shifts of PbS are HSE06's own, on that build. They're how far the whole zone's edges move, against the mean potential, when the coupling is turned on. The spin–orbit shifts of TeO₃ are from r²SCAN in VASP.", "check_against_measurements": {"summary": "The valence offsets were compared with published measurements on 103 pairs, whatever face was measured, and the conduction offsets on 40, many of them derived from measured gaps. They were 0.91 and 0.93 eV off (root mean square). Half of the valence offsets were within 0.38 eV, but 19 missed by over 1 eV, and the worst by 3.9 eV. Sorted afterwards, those with a face that is said to be made neutral by a partly filled plane, or with a warning of a field, did no better than predicting no change, and those with a gap of over 6 eV were about 1.2 eV off. The work and the dipole are unchecked. About a fifth of the library was added after this comparison: most of its magnets, ordered alloys and semimetals, every crystal of over 24 atoms, and those with Pr, Nd or a noble gas.", "properties": {"valence offset": {"bar": "missed, with a mean error in a change of 0.92 eV, against a bar of 0.35 and 1.76 for predicting no change", "least_change_taken_as_resolved": "0.95 eV"}, "conduction offset": {"bar": "missed, with a mean error in a change of 0.70 eV, against a bar of 0.35 and 1.42 for predicting no change", "least_change_taken_as_resolved": "0.95 eV"}}}, "known_limit": "Our DFT code often warns that a k-mesh, which is shifted off Γ, lacks the crystal's symmetry. For 107 bulk crystals with that warning, the HSE06 gaps were within 0.1 eV of VASP's. Its effect on the slabs is untested.", "warnings": ["Nothing tests how far the two crystals would react in time, or whether this interface could be grown. Other faces, endings or oxygen contents can give very different values."], "caution": "Some of these results are doubtful; see the notes after them.", "substrate": {"formula": "TeO3", "space_group": "R-3c", "lattice_lengths_A": [4.883, 4.883, 13.041], "face": "(10-11)", "cells_in_the_ending": 2, "outer_planes_before_relaxing": "O, O₂ at 0.6 Å, Te₂ at 1.0 Å, O₂ at 1.4 Å", "on_the_relaxed_bare_face": "each element's outermost atom lies at a depth of 0.0 Å for O and 1.2 Å for Te", "hse06_gap_eV": 3.14, "r2scan_rvv10_gap_without_spin_orbit_coupling_eV": 2.13, "spin_orbit_coupling_included": true, "bare_ionisation_energy_eV": 9.28, "bare_electron_affinity_eV": 6.14}, "film": {"formula": "PbS", "space_group": "Fm-3m", "lattice_lengths_A": [5.944, 5.944, 5.944], "face": "(100)", "cells_in_the_ending": 1, "outer_planes_before_relaxing": "PbS, PbS at 3.0 Å", "on_the_relaxed_bare_face": "each element's outermost atom lies at a depth of 0.0 Å for Pb and 0.1 Å for S", "note": "The lattice lengths are the unstrained crystal's, and the bare levels the strained film's.", "hse06_gap_eV": 0.3, "r2scan_rvv10_gap_without_spin_orbit_coupling_eV": 0.59, "spin_orbit_coupling_included": true, "bare_ionisation_energy_eV": 4.42, "bare_electron_affinity_eV": 4.12}, "fit": "5 cells of PbS(100) on 4 of TeO₃(10-11), with [031] along [10-1-2], in 89.3 Å² and 224 atoms; the film is strained by +3.9% and −2.8% in the plane and +0.1% along its normal", "values": {"valence_offset_eV": 3.55, "conduction_offset_eV": 0.71, "work_of_separation_J_per_m2": 1.3, "shortest_distance_across_A": 1.61, "interface_dipole_eV": -1.31, "alignment": "a broken gap (type III), with the lower conduction edge in TeO₃ and the higher valence edge in PbS"}, "standard_errors": {"valence_offset_eV": 0.2, "conduction_offset_eV": 0.2, "interface_dipole_eV": 0.2}, "definitions": {"valence_offset_eV": "The film's valence edge less the substrate's.", "conduction_offset_eV": "The film's conduction edge less the substrate's.", "work_of_separation_J_per_m2": "The energy to part the interface into two relaxed slabs, with the film still strained.", "shortest_distance_across_A": "The shortest distance between an atom of the substrate and one of the film.", "interface_dipole_eV": "How far joining raises the film's levels against the substrate's, from where a common vacuum level puts them.", "standard_errors": "Rough allowances for tied endings, a field in a slab, charge in r²SCAN's bands or a semimetal's gap on the k-mesh. They aren't statistical, and leave out the method's own error."}, "search": ["the learned potential PET-MAD, with D3's dispersion, relaxed 32 placings, and has a work of separation of 1.38 J/m² for this one", "TeO₃(10-11) is made neutral by a partly filled outer plane, and ends, before relaxing and in 2 cells of its face, in O, O₂ at 0.6 Å, Te₂ at 1.0 Å, O₂ at 1.4 Å", "PbS ends, before relaxing and in one cell of its face, in PbS, PbS at 3.0 Å"], "other_endings": [], "bonding": "shortest distance across 1.61 Å (S–O, the film's atom first); contacts within 1.17 times their covalent radii and 0.7 Å of both atoms' shortest: S–O 1.1 per nm² at 1.61 Å, Pb–O 5.6 per nm² at 2.34–2.43 Å", "structure": {"cell_A": [[0.0, 9.14, 0.0], [-9.766, 0.0, 0.0], [0.0, 0.0, 56.0]], "symbols": "O O O Te Te O O O O O O Te Te O O O O O O Te Te O O O O O O Te Te O O O O O O Te Te O O O O O O Te Te O O O O O O Te Te O O O O O O Te Te O O O O O O Te Te O O O O O O Te Te O O O O O O Te Te O O O O O O Te Te O O O O O O Te Te O O O O O O Te Te O O O O O O Te Te O O O O O O Te Te O O O O O O Te Te O O O O O O Te Te O O O Pb S Pb S Pb S Pb S Pb S Pb S Pb S Pb S Pb S Pb S Pb S Pb S Pb S Pb S Pb S Pb S Pb S Pb S Pb S Pb S Pb S Pb S Pb S Pb S Pb S Pb S Pb S Pb S Pb S Pb S Pb S Pb S Pb S Pb S Pb S Pb S Pb S Pb S Pb S Pb S", "substrate_atoms": 144, "positions_from_the_learned_potential_A": [[-4.56, 8.35, 7.26], [-3.84, 1.89, 7.34], [-0.16, 7.19, 7.62], [-9.71, 0.93, 8.51], [-2.5, 5.6, 8.54], [-1.66, 0.05, 8.9], [-4.05, 4.58, 8.85], [-0.73, 2.49, 9.4], [-3.14, 7.11, 9.46], [-4.0, 0.4, 10.15], [-1.56, 4.99, 10.06], [-9.76, 3.9, 10.52], [-2.4, 8.54, 10.58], [-3.29, 2.91, 10.92], [-0.84, 7.5, 10.92], [-1.65, 0.86, 11.54], [-4.14, 5.4, 11.47], [-0.85, 3.31, 12.11], [-3.28, 7.87, 12.13], [-2.43, 2.3, 12.57], [-9.76, 6.85, 12.56], [-4.0, 1.29, 12.96], [-1.57, 5.85, 12.96], [-3.13, 3.76, 13.57], [-0.69, 8.33, 13.57], [-1.56, 1.66, 14.13], [-4.01, 6.23, 14.13], [-2.44, 5.23, 14.57], [-0.0, 0.66, 14.57], [-0.88, 4.23, 15.01], [-3.32, 8.8, 15.01], [-4.2, 2.13, 15.58], [-1.76, 6.69, 15.58], [-3.32, 4.59, 16.15], [-0.88, 0.02, 16.15], [-0.0, 3.59, 16.59], [-2.44, 8.16, 16.59], [-1.56, 2.59, 17.03], [-4.01, 7.16, 17.03], [-0.69, 5.06, 17.59], [-3.13, 0.49, 17.59], [-4.01, 2.96, 18.16], [-1.56, 7.53, 18.16], [-0.0, 6.53, 18.6], [-2.44, 1.96, 18.6], [-3.32, 5.53, 19.04], [-0.88, 0.96, 19.04], [-1.76, 3.43, 19.6], [-4.2, 8.0, 19.6], [-0.87, 5.92, 20.22], [-3.32, 1.35, 20.23], [-2.45, 4.91, 20.61], [-9.76, 0.32, 20.6], [-4.04, 3.89, 21.07], [-1.6, 8.49, 21.06], [-3.18, 6.35, 21.67], [-0.74, 1.78, 21.66], [-1.57, 4.27, 22.25], [-4.03, 8.85, 22.28], [-2.45, 7.84, 22.66], [-9.76, 3.24, 22.61], [-0.75, 6.85, 22.88], [-3.37, 2.21, 23.03], [-4.22, 4.65, 23.78], [-1.62, 0.18, 23.76], [-3.07, 7.12, 24.28], [-0.88, 2.71, 24.27], [-0.04, 6.19, 24.49], [-2.49, 1.67, 24.58], [-0.09, 7.54, 27.0], [-3.61, 0.51, 25.58], [-2.86, 3.01, 25.85], [-9.45, 8.35, 7.26], [-8.72, 1.89, 7.34], [-5.05, 7.19, 7.62], [-4.83, 0.93, 8.51], [-7.38, 5.6, 8.54], [-6.54, 0.05, 8.9], [-8.93, 4.58, 8.85], [-5.62, 2.49, 9.4], [-8.02, 7.11, 9.46], [-8.88, 0.4, 10.15], [-6.44, 4.99, 10.06], [-4.88, 3.9, 10.52], [-7.28, 8.54, 10.58], [-8.17, 2.91, 10.92], [-5.72, 7.5, 10.92], [-6.53, 0.86, 11.54], [-9.03, 5.4, 11.47], [-5.73, 3.31, 12.11], [-8.16, 7.87, 12.13], [-7.32, 2.3, 12.57], [-4.87, 6.85, 12.56], [-8.89, 1.29, 12.96], [-6.45, 5.85, 12.96], [-8.01, 3.76, 13.57], [-5.57, 8.33, 13.57], [-6.45, 1.66, 14.13], [-8.89, 6.23, 14.13], [-7.32, 5.23, 14.57], [-4.88, 0.66, 14.57], [-5.76, 4.23, 15.01], [-8.2, 8.8, 15.01], [-9.08, 2.13, 15.58], [-6.64, 6.69, 15.58], [-8.2, 4.59, 16.15], [-5.76, 0.02, 16.15], [-4.88, 3.59, 16.59], [-7.32, 8.16, 16.59], [-6.45, 2.59, 17.03], [-8.89, 7.16, 17.03], [-5.57, 5.06, 17.59], [-8.01, 0.49, 17.59], [-8.89, 2.96, 18.16], [-6.45, 7.53, 18.16], [-4.88, 6.53, 18.6], [-7.32, 1.96, 18.6], [-8.2, 5.53, 19.04], [-5.76, 0.96, 19.04], [-6.64, 3.43, 19.6], [-9.08, 8.0, 19.6], [-5.76, 5.9, 20.22], [-8.19, 1.34, 20.23], [-7.33, 4.9, 20.59], [-4.88, 0.33, 20.61], [-8.92, 3.88, 21.03], [-6.45, 8.44, 21.08], [-8.1, 6.33, 21.67], [-5.65, 1.77, 21.67], [-6.52, 4.28, 22.24], [-8.88, 8.88, 22.26], [-7.34, 7.8, 22.62], [-4.95, 3.28, 22.61], [-5.82, 6.75, 23.17], [-8.16, 2.28, 23.09], [-8.99, 4.64, 23.76], [-6.57, 0.0, 23.81], [-8.23, 7.24, 24.33], [-5.78, 2.61, 24.24], [-5.06, 6.05, 24.79], [-7.34, 1.52, 24.64], [-6.52, 5.14, 25.56], [-8.92, 0.97, 25.45], [-6.52, 1.41, 26.31], [-3.91, 4.84, 48.74], [-6.57, 5.72, 48.69], [-6.72, 5.75, 45.91], [-3.76, 4.84, 45.96], [-3.8, 4.84, 42.82], [-6.73, 5.75, 42.82], [-6.73, 5.75, 39.84], [-3.8, 4.84, 39.84], [-3.8, 4.84, 36.87], [-6.73, 5.75, 36.87], [-6.73, 5.75, 33.9], [-3.8, 4.84, 33.9], [-3.66, 4.81, 30.79], [-6.81, 5.74, 31.02], [-6.55, 5.54, 27.86], [-3.66, 4.97, 28.06], [-9.76, 6.67, 48.74], [-2.67, 7.55, 48.69], [-2.81, 7.58, 45.91], [-9.62, 6.66, 45.96], [-9.66, 6.67, 42.82], [-2.82, 7.58, 42.82], [-2.82, 7.58, 39.84], [-9.66, 6.67, 39.84], [-9.66, 6.67, 36.87], [-2.82, 7.58, 36.87], [-2.82, 7.58, 33.9], [-9.66, 6.67, 33.9], [-9.53, 6.61, 30.76], [-2.81, 7.56, 31.03], [-2.87, 7.87, 26.94], [-9.33, 6.29, 27.84], [-1.95, 1.18, 48.74], [-4.62, 2.06, 48.69], [-4.76, 2.09, 45.91], [-1.8, 1.18, 45.96], [-1.84, 1.18, 42.82], [-4.77, 2.1, 42.82], [-4.77, 2.1, 39.84], [-1.84, 1.18, 39.84], [-1.84, 1.18, 36.87], [-4.77, 2.1, 36.87], [-4.77, 2.1, 33.9], [-1.84, 1.18, 33.9], [-1.72, 1.1, 30.89], [-4.82, 2.09, 30.98], [-4.55, 1.94, 27.38], [-1.64, 1.05, 28.17], [-7.81, 3.01, 48.74], [-0.72, 3.89, 48.69], [-0.86, 3.92, 45.91], [-7.66, 3.01, 45.96], [-7.7, 3.01, 42.82], [-0.87, 3.92, 42.82], [-0.87, 3.92, 39.84], [-7.7, 3.01, 39.84], [-7.7, 3.01, 36.87], [-0.87, 3.92, 36.87], [-0.87, 3.92, 33.9], [-7.7, 3.01, 33.9], [-7.59, 2.94, 30.89], [-0.96, 3.93, 30.98], [-1.23, 3.69, 27.56], [-8.11, 3.24, 28.29], [-5.86, 8.49, 48.74], [-8.53, 0.23, 48.69], [-8.67, 0.27, 45.91], [-5.71, 8.49, 45.96], [-5.75, 8.49, 42.82], [-8.68, 0.27, 42.82], [-8.68, 0.27, 39.84], [-5.75, 8.49, 39.84], [-5.75, 8.49, 36.87], [-8.68, 0.27, 36.87], [-8.68, 0.27, 33.9], [-5.75, 8.49, 33.9], [-5.48, 8.43, 30.75], [-8.74, 0.25, 31.03], [-8.45, 0.47, 27.67], [-5.43, 8.33, 28.04]], "relaxed_positions_A": [[-4.56, 8.35, 7.26], [-3.84, 1.89, 7.34], [-0.16, 7.19, 7.62], [-9.71, 0.93, 8.51], [-2.5, 5.6, 8.54], [-1.66, 0.05, 8.9], [-4.05, 4.58, 8.85], [-0.73, 2.49, 9.4], [-3.14, 7.11, 9.46], [-4.0, 0.4, 10.15], [-1.56, 4.99, 10.06], [-9.76, 3.9, 10.52], [-2.4, 8.54, 10.58], [-3.29, 2.91, 10.92], [-0.84, 7.5, 10.92], [-1.65, 0.86, 11.54], [-4.14, 5.4, 11.47], [-0.85, 3.31, 12.11], [-3.28, 7.87, 12.13], [-2.43, 2.3, 12.57], [-9.76, 6.85, 12.56], [-4.0, 1.29, 12.96], [-1.57, 5.85, 12.96], [-3.13, 3.76, 13.57], [-0.69, 8.33, 13.57], [-1.56, 1.66, 14.13], [-4.01, 6.23, 14.13], [-2.44, 5.23, 14.57], [0.0, 0.66, 14.57], [-0.88, 4.23, 15.01], [-3.32, 8.8, 15.01], [-4.2, 2.13, 15.58], [-1.76, 6.69, 15.58], [-3.32, 4.59, 16.15], [-0.88, 0.02, 16.15], [0.0, 3.59, 16.59], [-2.44, 8.16, 16.59], [-1.56, 2.59, 17.03], [-4.01, 7.16, 17.03], [-0.69, 5.06, 17.59], [-3.13, 0.49, 17.59], [-4.01, 2.96, 18.16], [-1.56, 7.53, 18.16], [0.0, 6.53, 18.6], [-2.44, 1.96, 18.6], [-3.32, 5.53, 19.04], [-0.88, 0.96, 19.04], [-1.76, 3.43, 19.6], [-4.2, 8.0, 19.6], [-0.87, 5.9, 20.18], [-3.32, 1.34, 20.19], [-2.44, 4.91, 20.62], [-9.76, 0.33, 20.62], [-4.02, 3.91, 21.06], [-1.58, 8.51, 21.08], [-3.13, 6.37, 21.64], [-0.69, 1.79, 21.65], [-1.57, 4.28, 22.22], [-4.01, 8.82, 22.23], [-2.41, 7.84, 22.68], [-9.77, 3.25, 22.64], [-0.73, 6.88, 22.87], [-3.36, 2.21, 23.02], [-4.26, 4.66, 23.74], [-1.63, 0.2, 23.71], [-3.01, 7.08, 24.27], [-0.91, 2.72, 24.25], [-0.06, 6.25, 24.52], [-2.52, 1.67, 24.61], [-0.09, 7.58, 26.83], [-3.72, 0.49, 25.44], [-2.98, 3.0, 25.8], [-9.45, 8.35, 7.26], [-8.72, 1.89, 7.34], [-5.05, 7.19, 7.62], [-4.83, 0.93, 8.51], [-7.38, 5.6, 8.54], [-6.54, 0.05, 8.9], [-8.93, 4.58, 8.85], [-5.62, 2.49, 9.4], [-8.02, 7.11, 9.46], [-8.88, 0.4, 10.15], [-6.44, 4.99, 10.06], [-4.88, 3.9, 10.52], [-7.28, 8.54, 10.58], [-8.17, 2.91, 10.92], [-5.72, 7.5, 10.92], [-6.53, 0.86, 11.54], [-9.03, 5.4, 11.47], [-5.73, 3.31, 12.11], [-8.16, 7.87, 12.13], [-7.32, 2.3, 12.57], [-4.87, 6.85, 12.56], [-8.89, 1.29, 12.96], [-6.45, 5.85, 12.96], [-8.01, 3.76, 13.57], [-5.57, 8.33, 13.57], [-6.45, 1.66, 14.13], [-8.89, 6.23, 14.13], [-7.32, 5.23, 14.57], [-4.88, 0.66, 14.57], [-5.76, 4.23, 15.01], [-8.2, 8.8, 15.01], [-9.08, 2.13, 15.58], [-6.64, 6.69, 15.58], [-8.2, 4.59, 16.15], [-5.76, 0.02, 16.15], [-4.88, 3.59, 16.59], [-7.32, 8.16, 16.59], [-6.45, 2.59, 17.03], [-8.89, 7.16, 17.03], [-5.57, 5.06, 17.59], [-8.01, 0.49, 17.59], [-8.89, 2.96, 18.16], [-6.45, 7.53, 18.16], [-4.88, 6.53, 18.6], [-7.32, 1.96, 18.6], [-8.2, 5.53, 19.04], [-5.76, 0.96, 19.04], [-6.64, 3.43, 19.6], [-9.08, 8.0, 19.6], [-5.77, 5.91, 20.18], [-8.2, 1.33, 20.19], [-7.33, 4.9, 20.6], [-4.87, 0.32, 20.62], [-8.91, 3.9, 21.06], [-6.43, 8.44, 21.08], [-8.05, 6.35, 21.65], [-5.62, 1.77, 21.63], [-6.47, 4.28, 22.2], [-8.84, 8.89, 22.22], [-7.32, 7.8, 22.64], [-4.92, 3.26, 22.61], [-5.82, 6.76, 23.18], [-8.15, 2.32, 23.08], [-9.06, 4.68, 23.72], [-6.57, 0.04, 23.76], [-8.23, 7.23, 24.29], [-5.78, 2.62, 24.19], [-5.13, 6.0, 24.82], [-7.33, 1.53, 24.62], [-6.62, 5.14, 25.51], [-8.9, 0.86, 25.3], [-6.56, 1.51, 26.29], [-4.05, 4.7, 48.51], [-6.72, 5.58, 48.45], [-6.87, 5.61, 45.68], [-3.91, 4.7, 45.73], [-3.94, 4.7, 42.59], [-6.87, 5.61, 42.59], [-6.87, 5.61, 39.61], [-3.94, 4.7, 39.61], [-3.94, 4.7, 36.64], [-6.87, 5.61, 36.64], [-6.87, 5.61, 33.66], [-3.94, 4.7, 33.66], [-3.92, 4.73, 30.72], [-6.97, 5.65, 30.72], [-6.71, 5.55, 27.83], [-4.19, 4.79, 27.83], [-9.91, 6.53, 48.51], [-2.82, 7.41, 48.45], [-2.96, 7.44, 45.68], [-9.76, 6.52, 45.73], [-9.8, 6.52, 42.59], [-2.97, 7.44, 42.59], [-2.97, 7.44, 39.61], [-9.8, 6.52, 39.61], [-9.8, 6.52, 36.64], [-2.97, 7.44, 36.64], [-2.97, 7.44, 33.66], [-9.8, 6.52, 33.66], [-9.74, 6.57, 30.73], [-2.97, 7.46, 30.7], [-2.96, 7.88, 26.82], [-9.34, 6.21, 27.49], [-2.1, 1.04, 48.51], [-4.77, 1.92, 48.45], [-4.91, 1.95, 45.68], [-1.95, 1.04, 45.73], [-1.99, 1.04, 42.59], [-4.92, 1.96, 42.59], [-4.92, 1.96, 39.61], [-1.99, 1.04, 39.61], [-1.99, 1.04, 36.64], [-4.92, 1.96, 36.64], [-4.92, 1.96, 33.66], [-1.99, 1.04, 33.66], [-1.89, 0.97, 30.7], [-5.01, 1.99, 30.67], [-4.53, 2.0, 27.39], [-1.68, 1.01, 27.87], [-7.96, 2.87, 48.51], [-0.86, 3.75, 48.45], [-1.01, 3.78, 45.68], [-7.81, 2.87, 45.73], [-7.85, 2.87, 42.59], [-1.01, 3.78, 42.59], [-1.01, 3.78, 39.61], [-7.85, 2.87, 39.61], [-7.85, 2.87, 36.64], [-1.01, 3.78, 36.64], [-1.01, 3.78, 33.66], [-7.85, 2.87, 33.66], [-7.76, 2.85, 30.73], [-1.19, 3.83, 30.67], [-1.23, 3.75, 27.84], [-8.3, 3.34, 27.95], [-6.01, 8.35, 48.51], [-8.68, 0.09, 48.45], [-8.82, 0.13, 45.68], [-5.86, 8.35, 45.73], [-5.9, 8.35, 42.59], [-8.83, 0.13, 42.59], [-8.83, 0.13, 39.61], [-5.9, 8.35, 39.61], [-5.9, 8.35, 36.64], [-8.83, 0.13, 36.64], [-8.83, 0.13, 33.66], [-5.9, 8.35, 33.66], [-5.69, 8.36, 30.63], [-8.9, 0.13, 30.77], [-8.5, 0.44, 27.57], [-5.78, 8.05, 27.7]], "largest_force_eV_per_A": 0.126}, "notes_on_the_results": {"warnings": ["The slab of TeO₃ carries a field, by which its levels are put 0.16 eV higher at the interface than in its middle. The values are less sure for that.", "Alone, the slab of TeO₃ has states deep in its gap, as a face that isn't fully reconstructed does. Its bare levels, the dipole and the work may therefore be far from a real surface's, and so may the line-up where the crystals hardly bond.", "Spin–orbit coupling may close or invert PbS's gap, so its edges may be out by a few tenths of an eV.", "In r²SCAN's narrower gaps the two crystals' bands overlap, so charge that passes between them may make the offsets too small.", "The joined cell has rearranged, moving an atom of O in TeO₃ by 3.3 Å, and another search could end elsewhere.", "The crystals have begun to react or mix, and the values include that. These atoms have lost at least half of their shortest bonds to their own crystal, and are bonded to the other: 1 O of TeO₃ (from Te to S).", "Alone, the slab of TeO₃ has rearranged, moving an atom of O by 1.3 Å. Its bare levels are that slab's, and the work is measured against it.", "The comparison with measurements had no search of the whole zone, and took every spin–orbit shift from r²SCAN, so it doesn't test how the edges of PbS are found here."]}, "run_times": ["structure search with the learned potential PET-MAD and D3 (224 atoms): 1,253 s on 16 vCPUs (AMD EPYC).", "r²SCAN+rVV10 potentials and edges of a bulk crystal in our DFT code, 2 runs (2 to 8 atoms): 5 to 7 s each on 16 vCPUs (AMD EPYC, Intel Xeon).", "HSE06 band edges of a bulk crystal in our DFT code, 2 runs (2 to 8 atoms): 8 to 11 s each on 16 vCPUs (AMD EPYC).", "r²SCAN+rVV10 relaxation of a slab in our DFT code, 3 runs (80 to 224 atoms): 41 to 1,811 s each on 16 vCPUs (AMD EPYC).", "r²SCAN+rVV10 single point of a slab in our DFT code, 3 runs (80 to 224 atoms): 23 to 226 s each on 16 vCPUs (AMD EPYC).", "HSE06 band edges of TeO₃, at listed points and over the zone, in our DFT code (8 atoms): 14 s on 16 vCPUs (AMD EPYC).", "HSE06 band edges of PbS, at listed points and over the zone, in our DFT code (2 atoms): 9 s on 16 vCPUs (AMD EPYC).", "HSE06 band edges of PbS over the zone, without and with spin–orbit coupling, each started from r²SCAN, in our DFT code (2 atoms): 54 s on 16 vCPUs (Intel Xeon)."]}